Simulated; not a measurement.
{"formula": "CaPdAl9", "space_group": "P6_3/mmc", "property": "orbital make-up of the electronic states", "method": {"name": "r²SCAN, with Löwdin's projections of the states", "program": "our DFT code", "known_error": "In our tests on 61 crystals, our DFT code and VASP agreed within 0.05 eV on a centre and 1 point on a share nine times in ten, but another choice of orbitals often changes a share by 10 to 60% of itself, and typically moves a centre by 0.1 eV, or by 0.3 for an early metal's d and 0.7 for a metal's p."}, "notes": ["Our DFT code projects the states on free atoms' orbitals, made orthogonal by Löwdin's method, and our own script averages over energy, so counts and shares are approximate.", "A shell's centre is the mean energy of the middle 80% of its filled states, over all its element's atoms, and its marks are the means around their 10% and 90% points. Its count includes its share of the bonds, so a formally empty shell has one too.", "Energies are from the Fermi level, and states are counted down to −12 eV, or −17 for Al 3p. A shell may have gaps between its marks, so its centre is a mean and needn't be a level. Weight in a distant band can pull a mark far out, and the centre too.", "Densities of states are of both spins, and are converged to about 5%, except beside narrow peaks and in dips. Those at the Fermi level are averaged over about 0.1 eV, so beside a steep edge they take in its tail.", "The rest of the states lies in shells that aren't named, such as most elements' outer s, or in no orbital, as between the atoms. Most metals' empty p shells aren't projected on, so their neighbours' counts and shares take in part of that weight.", "The empty d shell of Ca is projected on for the shares, and not for the counts.", "The d shell of Ca is wide enough to take in part of the neighbours' states, so its weight at the Fermi level can be too high."], "structure": {"cell": {"a": 7.578, "c": 8.111}, "sites": [["Ca", "2b", 0, 0, 0.25], ["Pd", "2c", "1/3", "2/3", 0.25], ["Al", "6h", 0.5288, 0.0576, 0.25], ["Al", "12k", 0.2064, 0.4128, 0.0102]], "relaxed_in": "r²SCAN", "starting_structure": "a guess, made by putting other elements into another crystal's structure, and relaxing or resizing it with learned potentials"}, "values": {"filled_shells": {"Pd 4d": {"electrons_per_atom": 9.3, "centre_eV": -5.09, "lower_mark_eV": -6.2, "upper_mark_eV": -3.3}, "Al 3p": {"electrons_per_atom": 2.2, "centre_eV": -3.81, "lower_mark_eV": -8.1, "upper_mark_eV": -0.8}}, "states_at_the_fermi_level_per_eV_per_atom": 0.31, "mean_states_per_eV_per_atom_in_ranges_from_the_fermi_level": {"−1.5 to 0 eV": 0.33, "−0.3 to 0 eV": 0.33, "0 to 0.3 eV": 0.31, "0 to 1.5 eV": 0.37}, "shares_at_the_fermi_level_percent": {"Al 3p": 59, "Ca 3d": 8, "Pd 4d": 4, "the rest": 30}, "states_at_the_fermi_level_per_eV_per_atom_of_its_element": {"Ca 3d": 0.26, "Pd 4d": 0.13, "Al 3p": 0.22}}, "ground_state": {"method": "r²SCAN", "program": "our DFT code", "energy_above_hull_meV_per_atom": 40, "magnetic_order": "none"}, "notes_on_the_results": {"notes": ["Within 1.5 eV of the Fermi level the density of states, per eV and atom and averaged over about 0.1 eV, is highest (0.55) at +0.75 eV. Within 1.5 eV of the Fermi level it is lowest (0.27) at −1.00 eV."]}, "run_times": {"this_property": ["Our DFT code, r²SCAN single point with density of states, 2 runs (22 atoms, 180 k-points, 800-point k-mesh for the density of states): 23 to 24 s each on 16 vCPUs (AMD EPYC).", "Of these, the runs added for the analysis of the shells (methods run: r²SCAN) used 6.4 vCPU-minutes.", "Of these, the runs added for the analysis of the Fermi level (methods run: r²SCAN) used 6.1 vCPU-minutes.", "A calculation may also rest on runs that weren't added for it."]}}